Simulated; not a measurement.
{"property": "cleavage", "host": "NaCl", "host_structure": "rock-salt", "plane": "(1 1 1)", "series": ["The cleavage of rock-salt NaCl", "The cleavage of rock-salt crystals on (1 1 1)"], "definition": "The work of separation is the energy to part the crystal at a cut, per unit area, and so is the sum of the two new faces' energies. The rigid one moves the two sides apart with no atom relaxed, and the traction is its slope with the opening. The cut is the one with the lowest relaxed work that was found in the plane's own cell, and the lowest work also counts any wider cell that was searched. Griffith's toughness is the stress intensity at which a sharp mode-I crack on this plane releases the lowest work, by anisotropic elasticity in plane strain. It is given as a range over the directions of the crack's front. It leaves out lattice trapping and plastic flow, so a ductile metal's real toughness is far higher. The z axis is the plane's normal, so a slab's upper face is (1 1 1).", "method": "r²SCAN in VASP 6.6.1 (a patched build), on 10 atoms that are 16.2 Å thick, in a cell of 3.96 × 3.96 Å at 60°, with about 12.5 Å of vacuum once they're apart. The learned potential PET-MAD ranked 1 cut of the plane's own cell, and searched the lowest for other forms, in 58 relaxations from shakes and bursts of heat. It searched 1 doubled cell and the 2×2 one likewise, for reconstructions and stepped cuts, in 2738 more. r²SCAN then relaxed the starts that are listed, and every value and structure here is DFT's. No atom was added or removed, and a reconstruction of a longer period would be missed. Proposed forms in which a layer peels off were left out, since in a metastable crystal they begin another phase. So were clean faces on which the search's heat or hard shakes had put an atom on another element's site, or sunk one metal below another, which takes diffusion. The slab's middle, with 2 of its atoms, was held as in the crystal. The rest was relaxed on 16 k-points, and the energy is on 36 k-points, with Gaussian smearing of 0.07 eV and, where its faces differ, a dipole correction. A relaxation had that only if the slab has a gap and its two vacuum levels differ by over 1 eV. The closed cell has the same points in the plane, and its cut was opened by lengthening its third vector. All values are from plane waves to 600 eV and the PAW datasets Na_pv and Cl_h. Stresses were corrected for the basis's Pulay stress. Moments, parallel on each face, were tried on the atoms that lose bonds, in the rigid cut and in any low slab with a gap under 0.6 eV. A magnetic state is given if it's over 4 meV lower, so where moments are just setting in, a traction can be too high by a few per cent of the peak. PBEsol and r²SCAN+rVV10 repeated the key energies, and the traction at r²SCAN's peak, as single points on its structures, strained to their own lattices, but for r²SCAN+rVV10, which is on r²SCAN's. HSE06 repeated the relaxed work on the unstrained structures and 16 k-points, with r²SCAN's change to the finer mesh added. The other functionals had the starting moments of r²SCAN's magnetic states, and tried no others. Bader's charges are from critic2. Neighbours are listed out to 3.41 Å, or to 1.22 times the nearest one's distance if that is more, and gaps are those on the k-mesh. There is no spin–orbit coupling, zero-point motion or temperature.", "known_errors": "On the cases calculated so far, the main method missed its check against published measurements, most of them taken from abstracts or at second hand: Griffith's toughness was off by 31% (0.18 MPa√m) at the median of 37 measured planes of brittle crystals, and too low in 25, and the order was right in 92% of the pairs whose measurements differ by over 30%. The plane of lowest toughness was one that is seen to cleave most readily in 36 of 47 crystals. In a sample of planes, a finer k-mesh or a thicker slab moved the work by under 1%, but by 3% where a face reconstructs deeply. Single points in a second code, our DFT code, on the same structures gave most works within 2%, and all within about 4%. With dispersion a slab still attracts its images: twice the vacuum raised such functionals' works by up to 0.013 J/m², which is 3% of a layered crystal's. A harder search of the wider cells was then added wherever a wider form competes, except in metallic elements, but such a plane may have a still lower one. The traction is that of the cut of the lowest rigid work, and on the learned potential another cut's peak is over 10% lower in 4% of planes.", "doubts": ["Some of these results are doubtful; see the notes after them."], "rigid_work_of_separation_J_per_m2": {"r2SCAN": 3.74, "PBEsol": 3.36, "r2SCAN+rVV10": 3.87}, "relaxed_work_of_separation_J_per_m2": {"r2SCAN": 3.52, "PBEsol": 3.17, "r2SCAN+rVV10": 3.66, "HSE06": 3.5}, "relaxed_work_of_separation_in_a_wider_cell_J_per_m2": {"r2SCAN": 0.907, "PBEsol": 0.771, "r2SCAN+rVV10": 1.083, "HSE06": 0.759}, "agreement_on_the_lowest_work": "The methods span 0.324 J/m², or 37% of their mean size.", "peak_traction_GPa": {"r2SCAN": 12.4, "PBEsol": 11.5, "r2SCAN+rVV10": 12.7}, "agreement_on_the_traction": "The methods span 1.2 GPa, or 10% of their mean size.", "opening_at_the_peak_r2SCAN_ang": 1.4, "Griffith_toughness_r2SCAN_MPa_sqrt_m": [0.203, 0.204], "stiffness_along_the_normal_r2SCAN_GPa": 48, "cut": {"bonds_broken_in_the_cell": "3 Na–Cl of 2.80 Å", "outermost_atoms": "1 Na on the upper face and 1 Cl on the lower", "gap_between_its_atomic_planes_ang": 1.62, "bonds_broken_per_nm2": 22.1, "rigid_work_per_broken_bond_r2SCAN_eV": 1.06}, "perfect_crystal_r2SCAN": {"space_group": "Fm-3m (225)", "conventional_cell_to_which_the_indices_refer": {"a_ang": 5.597}, "gap_eV": 6.02, "atoms": [{"element": "Cl", "neighbours_ang": "6 Na at 2.799", "bader_charge_e": -0.88}, {"element": "Na", "neighbours_ang": "6 Cl at 2.799", "bader_charge_e": 0.88}]}, "rigid_opening_r2SCAN": {"columns": ["opening_ang", "energy_J_per_m2", "traction_GPa", "gap_eV", "largest_moment_muB"], "rows": ["0 | 0.0 | -0.05 | 6.02 | –", "0.15 | 0.028 | 3.14 | 5.83 | –", "0.3 | 0.097 | 5.85 | 5.52 | –", "0.45 | 0.201 | 7.84 | 5.14 | –", "0.6 | 0.332 | 9.42 | 4.73 | –", "0.8 | 0.536 | 10.9 | 4.12 | –", "1.05 | 0.823 | 11.7 | 3.34 | –", "1.4 | 1.249 | 12.4 | 2.23 | –", "1.47 | 1.334 | 12.3 | 2.01 | –", "1.9 | 1.852 | 11.6 | 0.77 | –", "2.6 | 2.56 | 8.07 | 0.0 | –", "3.6 | 3.047 | 3.2 | 0.0 | 0.11", "apart | 3.743 | – | 0.0 | 0.22"]}, "starts_on_the_coarser_mesh_r2SCAN": [{"start": "the rigid cut", "work_J_per_m2": 3.58}, {"start": "a trial of moments", "work_J_per_m2": 3.52, "ended": "as the one given"}, {"start": "a shake of the best", "work_J_per_m2": 3.52}, {"start": "the potential's lowest", "cells": 4, "cut": "another, which is stepped", "work_J_per_m2": 0.91, "ended": "as the one given"}, {"start": "the potential's lowest", "cells": 2, "cut": "another, which is stepped", "work_J_per_m2": 1.16}, {"start": "the potential's lowest", "cells": 4, "work_J_per_m2": 3.37}, {"start": "a trial of moments", "cells": 4, "work_J_per_m2": 3.3}, {"start": "a shake of the best", "cells": 4, "cut": "another, which is stepped", "work_J_per_m2": 0.91}], "relaxed_slab_r2SCAN": {"slab_gap_eV": 0.0, "work_function_eV": {"upper_face": 3.39, "lower_face": 8.85}, "moment_muB_per_cell": 0.38, "outermost_atoms_of_the_upper_face": [{"element": "Na", "depth_ang": 0.0, "moved_outwards_ang": 0.1, "moved_sideways_ang": 0.0, "neighbours_ang": "3 Cl at 2.708", "bader_charge_e": 0.67, "moment_muB": 0.0}, {"element": "Cl", "depth_ang": 1.45, "moved_outwards_ang": 0.26, "moved_sideways_ang": 0.0, "neighbours_ang": "3 Na at 2.708, 3 Na at 2.940", "bader_charge_e": -1.01, "moment_muB": 0.0}], "outermost_atoms_of_the_lower_face": [{"element": "Cl", "depth_ang": 0.0, "moved_outwards_ang": 0.06, "moved_sideways_ang": 0.0, "neighbours_ang": "3 Na at 2.690", "bader_charge_e": -0.54, "moment_muB": 0.19}, {"element": "Na", "depth_ang": 1.42, "moved_outwards_ang": 0.26, "moved_sideways_ang": 0.0, "neighbours_ang": "3 Cl at 2.690, 3 Cl at 2.943", "bader_charge_e": 0.87, "moment_muB": 0.0}], "structure": {"cell_ang": [[3.958, 0.0, 0.0], [1.979, 3.428, 0.0], [0.0, 0.0, 27.0]], "atoms_ang": ["Cl -1.979 -1.143 6.186", "Na 1.979 1.143 7.606", "Cl 0.000 0.000 9.461", "Na 3.958 2.285 10.883", "Cl 1.979 1.143 12.713", "Na 5.937 3.428 14.329", "Cl 3.958 2.285 16.164", "Na 7.916 4.570 17.588", "Cl 5.937 3.428 19.437", "Na 9.895 5.713 20.890"]}}, "slab_in_the_wider_cell_r2SCAN": {"cell": "7.92 × 7.92 Å at 60°", "sort": "a stepped cut, which shares the atoms otherwise between the sides", "slab_gap_eV": 5.41, "ionisation_energy_of_the_highest_filled_level_which_may_be_a_surface_state_eV": {"upper_face": 6.17, "lower_face": 7.19}, "outermost_atoms_of_the_upper_face": [{"element": "Na", "depth_ang": 0.0, "neighbours_ang": "3 Cl at 2.581", "bader_charge_e": 0.88}, {"element": "Cl", "depth_ang": 1.3, "neighbours_ang": "1 Na at 2.581, 1 Na at 2.698, 2 Na at 2.716", "bader_charge_e": -0.88}], "outermost_atoms_of_the_lower_face": [{"element": "Cl", "depth_ang": 0.0, "neighbours_ang": "3 Na at 2.633", "bader_charge_e": -0.88}, {"element": "Na", "depth_ang": 1.65, "neighbours_ang": "1 Cl at 2.633, 2 Cl at 2.674, 1 Cl at 2.738", "bader_charge_e": 0.88}], "structure": {"cell_ang": [[7.916, 0.0, 0.0], [3.958, 6.855, 0.0], [0.0, 0.0, 30.3]], "atoms_ang": ["Cl -1.981 -1.145 6.356", "Cl 1.977 3.436 9.560", "Cl 3.965 -0.007 9.560", "Cl 5.935 3.425 9.086", "Na 3.921 2.262 11.079", "Na 3.755 4.678 8.001", "Na 5.930 0.911 8.001", "Na 8.114 4.683 8.002", "Cl -0.013 -0.009 9.559", "Cl 3.983 4.553 12.702", "Cl 5.936 1.170 12.702", "Cl 7.891 4.554 12.699", "Na 5.937 3.427 14.329", "Na 5.936 5.755 11.080", "Na 7.953 2.261 11.080", "Na 9.895 5.711 11.142", "Cl 1.980 1.142 12.748", "Cl 5.937 5.712 15.945", "Cl 7.916 2.284 15.945", "Cl 9.895 5.712 15.945", "Na 7.915 4.568 17.574", "Na 7.916 6.854 14.329", "Na 9.895 3.427 14.329", "Na 11.874 6.854 14.329", "Cl 3.958 2.284 15.945", "Cl 7.917 6.825 19.222", "Cl 9.870 3.441 19.222", "Cl 11.874 6.854 19.042", "Na 10.019 5.783 20.726", "Na 9.868 8.014 17.562", "Na 11.875 4.537 17.562", "Na 13.880 8.012 17.561", "Cl 5.962 3.441 19.224", "Cl 9.941 7.969 22.337", "Cl 11.874 4.623 22.337", "Cl 13.807 7.970 22.336", "Na 11.873 6.854 23.634", "Na 11.873 8.994 20.727", "Na 13.727 5.783 20.727", "Na 15.834 9.141 20.988"]}}, "notes_on_the_results": {"doubts": ["The narrow slab's relaxation reaches its held middle, whose bonds changed by up to 4.7% and whose forces reach 0.5 eV/Å. So a thicker slab may give a lower work.", "The narrow slab relaxed without the dipole correction, though its faces' levels differ by 5.5 eV. With it its ions would move a little, and those levels with them.", "The cut's two faces differ, and charge or a field can pass between them through so thin a slab. The work may then depend on its thickness. The rigid cut has no gap, as is usual for a polar cut, whose work may be much lower with a stepped cut in a larger cell than was searched.", "From either of two starts, a single point for PBEsol's value kept under half the moments of the state that it repeats, so it may be another magnetic state's.", "From either of two starts, a single point for r²SCAN+rVV10's value kept under half the moments of the state that it repeats, so it may be another magnetic state's.", "HSE06 ended with another total moment than r²SCAN's, so its value may be another state's."]}, "run_times": ["r²SCAN relaxation of the crystal, in VASP (2 atoms): 82 s on 16 vCPUs (AMD EPYC).", "a search of cuts and their faces on the learned potential PET-MAD (10 atoms): 84 s on 16 vCPUs (AMD EPYC).", "r²SCAN relaxation of a slab, in VASP, 4 runs (10 to 20 atoms): 210 to 4,844 s each on 16 vCPUs (AMD EPYC).", "r²SCAN relaxation of a slab, from a shake, in VASP (10 atoms): 2,065 s on 16 vCPUs (AMD EPYC).", "r²SCAN single point of the closed cell, in VASP, 2 runs (10 atoms): 24 to 40 s each on 16 vCPUs (AMD EPYC).", "r²SCAN single point of a slab, in VASP, 4 runs (10 atoms): 117 to 782 s each on 16 vCPUs (AMD EPYC, Intel Xeon).", "r²SCAN single point of a partly opened cut, in VASP, 11 runs (10 atoms): 54 to 392 s each on 16 vCPUs (AMD EPYC, Intel Xeon).", "PBEsol relaxation of the crystal, in VASP (2 atoms): 8 s on 16 vCPUs (AMD EPYC).", "PBEsol single point of the closed cell, in VASP (10 atoms): 21 s on 16 vCPUs (AMD EPYC).", "PBEsol single point of a slab, in VASP, 4 runs (10 atoms): 130 to 563 s each on 16 vCPUs (AMD EPYC).", "PBEsol single point of a partly opened cut, in VASP (10 atoms): 49 s on 16 vCPUs (AMD EPYC).", "r²SCAN+rVV10 single point of the closed cell, in VASP (10 atoms): 31 s on 16 vCPUs (AMD EPYC).", "r²SCAN+rVV10 single point of a slab, in VASP, 4 runs (10 atoms): 260 to 545 s each on 16 vCPUs (AMD EPYC).", "r²SCAN+rVV10 single point of a partly opened cut, in VASP (10 atoms): 110 s on 16 vCPUs (AMD EPYC).", "HSE06 single point of the closed cell, in VASP (10 atoms): 149 s on 32 vCPUs (AMD EPYC).", "HSE06 single point of a slab, in VASP, 3 runs (10 to 40 atoms): 1,467 to 4,441 s each on 32 vCPUs (AMD EPYC, Intel Xeon).", "a search of faces in a wider cell on the learned potential PET-MAD, 4 runs (20 to 40 atoms): 428 to 5,270 s each on 16 vCPUs (AMD EPYC).", "r²SCAN relaxation of a slab, in VASP, 5 runs (40 atoms): 690 to 6,298 s each on 32 vCPUs (AMD EPYC, Intel Xeon).", "r²SCAN trial of moments, in VASP (40 atoms): 1,974 s on 32 vCPUs (Intel Xeon).", "r²SCAN relaxation of a slab, from a shake, in VASP (40 atoms): 1,340 s on 32 vCPUs (AMD EPYC).", "r²SCAN single point of a slab, in VASP, 5 runs (40 atoms): 286 to 6,953 s each on 32 vCPUs (AMD EPYC).", "PBEsol single point of a slab, in VASP, 3 runs (40 atoms): 242 to 2,005 s each on 32 vCPUs (AMD EPYC, Intel Xeon).", "r²SCAN+rVV10 single point of a slab, in VASP, 3 runs (40 atoms): 492 to 2,267 s each on 32 vCPUs (AMD EPYC).", "r²SCAN phonons and stiffness of the unstrained crystal, in VASP (32 atoms): 455 s on 32 vCPUs (Intel Xeon)."]}